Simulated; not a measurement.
{"subject": "Diffusion of As in place of Si, with one Si vacancy, along the coherent interface of C54 TiSi2(001) with O-terminated α-quartz SiO2(0001)", "series": ["Vacancies, alone or with a guest, diffusing along the coherent interface of C54 TiSi2(001) with O-terminated α-quartz SiO2(0001), in which the moving element changes", "Diffusion of As in place of Si, with one Si vacancy, along interfaces of TiSi2 (C54), in which the liner or cap changes"], "method": "Plane-wave PAW r²SCAN, at a cutoff of 540 eV, with no spin–orbit coupling, zero-point energy, tunnelling or entropy. The periodic cell has 108 sites and one defect, 8.2 Å from its images. Its size is fixed, as are the atoms at its second interface, 12.8 Å away through the TiSi2 and 11.5 Å on the other side. The perfect crystal's cell has 96 sites, and meshes that are about as dense. A learned potential proposed the defect's forms and the hops between them, some of several atoms at once, from 4.5 Å into the TiSi2, where heights are negative, to 1.0 Å beyond the interface. Any Si site of the SiO2 in that zone counted as the wire's do. The guest wasn't tried on the other sites of the SiO2 or inside that, where it may lie lower. An optimiser of ours then relaxed on r²SCAN's forces the forms that might be lowest, and the forms and saddles of the lowest routes, aiming at 0.03 eV/Å, on 6 k-points and with a Gaussian smearing of 0.25 eV. Those runs had no spin. It passed by those of the host's hops that the potential, corrected by the case's DFT results, put about 0.3 eV or more under their route's top. Hops in which atoms pass from site to site in a ring round the cell, or that take an antisite about half its width from the rest of the defect, were left out. Each relaxed hop was traced from end to end, in steps that move no atom by more than about 1 Å, so a short one may have no points but its ends and its top. No frequencies were calculated. Each energy is a single point on 41 k-points, with a search for lower electronic states, extrapolated from a smearing of 0.15 eV. There the program solves a few k-points and interpolates to the rest, and the search's trials take a coarser mesh. The other methods are such single points on r²SCAN's deciding structures, on 41 k-points, scaled to their own volume of TiSi2: PBEsol (510 eV, lengths × 0.996) and RPBE (510 eV, lengths × 1.0114). Lengths, charges and moments are r²SCAN's. A route is a chain of hops that carries As on without end, at least partly along the named direction, and its migration barrier is its highest point over that defect's lowest form. A guest and its vacancy or extra atom travel together, within about half the cell's width, so routes on which they part are left out. Of the host's atoms only Si was sent from site to site, so forms and routes with antisites weren't sought, though any that turned up count. They could raise or lower the barrier. Each migration barrier counts from the lowest state in its own cell, so where the interface binds the mover it can have a higher one than the crystal and still carry more.", "known_errors": "In random cases without a gap, a second search, twice as hard and on another potential, changed the easiest direction's value by 0.03 eV on average (2% of the mean value), and by over 0.1 eV in 4 of 32, and the other direction's by 0.02 eV on average (1% of the mean value), and by over 0.1 eV in 3 of 32. In tests, mostly of metals' grain boundaries, a new search in a cell of about twice the area changed the easiest direction's value by 0.15 eV on average (8% of the mean value), and by over 0.1 eV in 7 of 12, and the other direction's by 0.13 eV on average (6% of the mean value), and by over 0.1 eV in 3 of 11. One ordered boundary or interface at 0 K isn't a real one, which is more disordered and has many routes. ", "lab_check": "This sort missed its lab check, of activation energies along wires' interfaces. Differences between liners or caps were off by 0.39 eV, or 128% of their measured size. Real liners and caps are often amorphous, and ours are crystals.", "clean_interface": {"method": "r²SCAN", "surface_cells_of_wire_and_partner": [1, 1], "angle_between_their_shortest_lattice_vectors_deg": 0.1, "wire_strain_percent": 0, "partner_principal_strains_percent": [-2.9, -3.4], "wire_thickness_A": 12.8, "partner_thickness_A": 11.4, "wire_atoms_in_a_full_layer": 9, "wire_atoms_added_at_the_interface": -6, "wires_outer_layers": [{"atoms": 3, "spacing_from_the_partners_first_layer_A": 0.36}, {"atoms": 9, "spacing_from_the_partners_first_layer_A": 2.23}], "pairs_across_the_interface": {"Si-O": {"shortest_A": 1.65, "within_2.12_A": {"pairs_per_nm2": 6.8, "mean_A": 1.7}}, "Si-Si": {"shortest_A": 2.88}, "Ti-O": {"shortest_A": 1.94, "within_2.71_A": {"pairs_per_nm2": 11.9, "mean_A": 2.22}}, "Ti-Si": {"shortest_A": 2.91, "within_3.25_A": {"pairs_per_nm2": 3.4, "mean_A": 3.07}}}, "work_of_parting_one_layer_within_the_wire_J_m2": 3.26, "found_by": "learned potentials' searches over translations and the number of the wire's formula units, with the lowest forms relaxed in r²SCAN. The orientation and termination were chosen, and the interface was kept sharp."}, "in_the_perfect_crystal": [{"defect": "As in place of Si, with one Si vacancy", "searched": {"PET-MAD": {"starts": 48, "forms": 20, "paths": 64}, "r²SCAN": {"forms": 6, "paths": 5, "further_tops_looked_at": 2}}, "forms": [{"form": "A", "As": {"neighbours_A": {"Ti": [2.53, 2.56, 2.64, 2.77, 2.8], "Si": [2.6, 2.69, 2.81, 2.91, 3.15, 3.17, 3.22, 3.28]}, "next_atom_beyond_those_A": 4.15, "Voronoi_volume_A3": 15.9, "from_the_nearest_Si_site_A": 0.07, "Bader_charge_e": -0.97}, "emptiest_Si_site_before_it_was_emptied": {"neighbours_A": {"Si": [2.52, 2.52, 2.67, 2.79, 2.79, 3.19, 3.19, 3.19, 3.19], "Ti": [2.55, 2.55, 2.74, 2.74, 2.78]}, "next_atom_beyond_those_A": 4.18, "Voronoi_volume_A3": 13.9}, "nearest_atom_to_that_site_now_A": 2.46, "As_to_that_A": 2.46, "over_the_lowest_form_eV": {"r²SCAN": 0.0}}, {"form": "B", "As": {"neighbours_A": {"Ti": [2.51, 2.55, 2.69, 2.72, 2.84], "Si": [2.53, 2.66, 2.79, 2.93, 3.13]}, "next_atom_beyond_those_A": 3.23, "Voronoi_volume_A3": 15.5, "from_the_nearest_Si_site_A": 0.14, "Bader_charge_e": -1.03}, "emptiest_Si_site_before_it_was_emptied": {"neighbours_A": {"Si": [2.52, 2.52, 2.67, 2.79, 2.79, 3.19, 3.19, 3.19, 3.19], "Ti": [2.55, 2.55, 2.74, 2.74, 2.78]}, "next_atom_beyond_those_A": 4.18, "Voronoi_volume_A3": 13.9}, "nearest_atom_to_that_site_now_A": 2.52, "As_to_that_A": 2.65, "over_the_lowest_form_eV": {"r²SCAN": 0.04}}, {"form": "C", "As": {"neighbours_A": {"Ti": [2.54, 2.54, 2.7, 2.73, 2.78], "Si": [2.59, 2.6, 2.76, 2.88, 2.89, 3.2, 3.22, 3.22, 3.23]}, "next_atom_beyond_those_A": 4.17, "Voronoi_volume_A3": 14.5, "from_the_nearest_Si_site_A": 0.02, "Bader_charge_e": -0.95}, "emptiest_Si_site_before_it_was_emptied": {"neighbours_A": {"Si": [2.52, 2.52, 2.67, 2.79, 2.79, 3.19, 3.19, 3.19, 3.19], "Ti": [2.55, 2.55, 2.74, 2.74, 2.78]}, "next_atom_beyond_those_A": 4.18, "Voronoi_volume_A3": 13.9}, "nearest_atom_to_that_site_now_A": 2.52, "As_to_that_A": 4.74, "over_the_lowest_form_eV": {"r²SCAN": 0.33}}, {"form": "D", "As": {"neighbours_A": {"Ti": [2.53, 2.53, 2.69, 2.7, 2.77], "Si": [2.61, 2.61, 2.73, 2.88, 2.88, 3.22, 3.22, 3.22, 3.22]}, "next_atom_beyond_those_A": 4.18, "Voronoi_volume_A3": 14.4, "from_the_nearest_Si_site_A": 0.01, "Bader_charge_e": -0.96}, "emptiest_Si_site_before_it_was_emptied": {"neighbours_A": {"Si": [2.52, 2.52, 2.67, 2.79, 2.79, 3.19, 3.19, 3.19, 3.19], "Ti": [2.55, 2.55, 2.74, 2.74, 2.78]}, "next_atom_beyond_those_A": 4.18, "Voronoi_volume_A3": 13.9}, "nearest_atom_to_that_site_now_A": 2.51, "As_to_that_A": 5.47, "over_the_lowest_form_eV": {"r²SCAN": 0.33}}], "main_hops": [{"hop": 1, "between_forms": ["B", "B"], "atoms_that_move_A": [["As", 2.52]], "As_at_the_top": {"neighbours_A": {"Si": [2.38, 2.51], "Ti": [2.53, 2.53, 2.56, 2.67]}, "next_atom_beyond_those_A": 3.24, "Voronoi_volume_A3": 17.1, "Bader_charge_e": -1.18}, "top_over_its_two_ends_eV": {"r²SCAN": [0.37, 0.37]}, "top_over_the_lowest_form_eV": {"r²SCAN": 0.41}}, {"hop": 2, "between_forms": ["one that isn't listed", "C"], "atoms_that_move_A": [["Si", 2.59]], "Si_at_the_top": {"neighbours_A": {"Si": [2.31, 2.33], "Ti": [2.51, 2.52, 2.53, 2.88, 2.92]}, "next_atom_beyond_those_A": 3.51, "Voronoi_volume_A3": 16.8, "Bader_charge_e": -0.73}, "top_over_the_lowest_form_eV": {"r²SCAN": 0.61}}, {"hop": 3, "between_forms": ["D", "C"], "atoms_that_move_A": [["Si", 2.62]], "Si_at_the_top": {"neighbours_A": {"Si": [2.29, 2.4], "Ti": [2.5, 2.52, 2.55, 2.73]}, "next_atom_beyond_those_A": 3.14, "Voronoi_volume_A3": 16.7, "Bader_charge_e": -0.72}, "top_over_its_two_ends_eV": {"r²SCAN": [0.36, 0.37]}, "top_over_the_lowest_form_eV": {"r²SCAN": 0.7}}], "lowest_route_in_any_direction": {"hops_in_a_repeat": 18, "repeat_A": 4.78, "highest_hop": 3, "migration_barrier_eV": {"r²SCAN": 0.7, "PBEsol": 0.78, "RPBE": 0.7}}}], "at_the_interface": [{"defect": "As in place of Si, with one Si vacancy", "searched": {"PET-MAD": {"starts": 206, "forms": 189, "paths": 270}, "r²SCAN": {"forms": 27, "paths": 12, "further_tops_looked_at": 1}}, "forms": [{"form": "A", "As": {"height_A": -1.4, "neighbours_A": {"Ti": [2.39, 2.52, 2.58, 2.7, 2.7], "Si": [2.52, 2.94, 2.97]}, "next_atom_beyond_those_A": 3.07, "Voronoi_volume_A3": 16.2, "from_the_nearest_Si_site_A": 0.18, "Bader_charge_e": -1.1}, "emptiest_Si_site_before_it_was_emptied": {"height_A": -1.35, "neighbours_A": {"Si": [2.29, 2.49, 2.55, 2.76, 2.93], "Ti": [2.56, 2.65, 2.78, 2.92]}, "next_atom_beyond_those_A": 3.14, "Voronoi_volume_A3": 15.5}, "nearest_atom_to_that_site_now_A": 1.26, "As_to_that_A": 4.43, "host_atoms_well_off_their_sites": 2, "over_the_lowest_form_eV": {"r²SCAN": 0.0}}, {"form": "B", "As": {"height_A": -1.15, "neighbours_A": {"Si": [2.34, 2.83, 2.85, 3.03], "Ti": [2.54, 2.62, 2.83, 2.87]}, "next_atom_beyond_those_A": 3.19, "Voronoi_volume_A3": 18.2, "from_the_nearest_Si_site_A": 0.44, "Bader_charge_e": -1.17}, "emptiest_Si_site_before_it_was_emptied": {"height_A": -1.35, "neighbours_A": {"Si": [2.29, 2.49, 2.55, 2.76, 2.93], "Ti": [2.56, 2.65, 2.78, 2.92]}, "next_atom_beyond_those_A": 3.14, "Voronoi_volume_A3": 15.5}, "nearest_atom_to_that_site_now_A": 1.3, "As_to_that_A": 4.44, "host_atoms_well_off_their_sites": 2, "over_the_lowest_form_eV": {"r²SCAN": 0.09}}, {"form": "C", "As": {"height_A": -1.12, "neighbours_A": {"Si": [2.33, 2.67, 3.0], "Ti": [2.59, 2.76, 2.77, 2.91]}, "next_atom_beyond_those_A": 3.08, "Voronoi_volume_A3": 19.4, "from_the_nearest_Si_site_A": 0.2, "Bader_charge_e": -1.08}, "emptiest_Si_site_before_it_was_emptied": {"height_A": -1.37, "neighbours_A": {"Si": [2.36, 2.48, 2.56, 2.79, 2.99], "Ti": [2.55, 2.69, 2.79, 2.83]}, "next_atom_beyond_those_A": 3.12, "Voronoi_volume_A3": 15.7}, "nearest_atom_to_that_site_now_A": 2.45, "As_to_that_A": 2.45, "over_the_lowest_form_eV": {"r²SCAN": 0.71}}, {"form": "D", "As": {"height_A": -1.23, "neighbours_A": {"Si": [2.41, 2.62, 2.89, 2.97], "Ti": [2.61, 2.72, 2.74, 2.79]}, "next_atom_beyond_those_A": 3.15, "Voronoi_volume_A3": 18.3, "from_the_nearest_Si_site_A": 0.17, "Bader_charge_e": -1.12}, "emptiest_Si_site_before_it_was_emptied": {"height_A": -1.27, "neighbours_A": {"Si": [2.3, 2.54, 2.56, 2.8, 2.93], "Ti": [2.63, 2.67, 2.81, 2.92]}, "next_atom_beyond_those_A": 3.1, "Voronoi_volume_A3": 15.9}, "nearest_atom_to_that_site_now_A": 2.18, "As_to_that_A": 2.58, "over_the_lowest_form_eV": {"r²SCAN": 1.39}}], "main_hops": [{"hop": 1, "between_forms": ["one that isn't listed", "one that isn't listed"], "atoms_that_move_A": [["Si", 1.65], ["Si", 1.53], ["Si", 1.28], ["Si", 1.1]], "Si_at_the_top": {"height_A": -0.76, "neighbours_A": {"Si": [2.33, 2.43, 2.85], "O": [2.51], "Ti": [2.52, 2.61]}, "next_atom_beyond_those_A": 3.14, "Voronoi_volume_A3": 16.7}, "top_over_the_lowest_form_eV": {"r²SCAN": 1.62}}, {"hop": 2, "between_forms": ["C", "D"], "atoms_that_move_A": [["As", 2.46]], "As_at_the_top": {"height_A": -1.45, "neighbours_A": {"Si": [2.42, 2.76, 2.86, 3.08], "Ti": [2.58, 2.64, 2.66]}, "next_atom_beyond_those_A": 3.27, "Voronoi_volume_A3": 19.1, "Bader_charge_e": -0.92}, "top_over_its_two_ends_eV": {"r²SCAN": [0.96, 0.28]}, "top_over_the_lowest_form_eV": {"r²SCAN": 1.67}}], "lowest_route_along_[110]": {"hops_in_a_repeat": 24, "repeat_A": {"[110]": 7.16, "the normal to [110]": 4.13}, "highest_hop": 2, "migration_barrier_eV": {"r²SCAN": 1.67, "PBEsol": 1.68, "RPBE": 1.61}}, "lowest_route_along_the_normal_to_[110]": {"hops_in_a_repeat": 24, "repeat_A": {"[110]": 7.16, "the normal to [110]": 4.13}, "highest_hop": 2, "migration_barrier_eV": {"r²SCAN": 1.67, "PBEsol": 1.68, "RPBE": 1.61}}}], "result": {"in the perfect crystal": {"migration_barrier_eV": {"r²SCAN": 0.7, "PBEsol": 0.78, "RPBE": 0.7}}, "along [110]": {"migration_barrier_eV": {"r²SCAN": 1.67, "PBEsol": 1.68, "RPBE": 1.61}}, "along the normal to [110]": {"migration_barrier_eV": {"r²SCAN": 1.67, "PBEsol": 1.68, "RPBE": 1.61}}, "segregation_energy_eV_negative_if_bound": {"r²SCAN": -2.4, "PBEsol": -2.57, "RPBE": -2.4}, "easiest_top_over_the_lowest_state_in_the_perfect_crystal_eV": {"r²SCAN": -0.73, "PBEsol": -0.88, "RPBE": -0.79}, "easiest_direction_less_the_perfect_crystal_eV": {"r²SCAN": 0.97, "PBEsol": 0.91, "RPBE": 0.91}, "agreement": "The methods agree on the sign. In r²SCAN, PBEsol and RPBE the migration barrier is higher along the interface. They span 0.06 eV, or 6% of the largest.", "with_the_segregation_energy_counted": {"about": "That difference plus the segregation energy is the change in the activation energy of the flux that this defect carries, while it's dilute and in equilibrium with the perfect crystal. A strongly bound one soon fills its sites, and then gains less. Another defect may carry more.", "easiest_direction_less_the_perfect_crystal_eV": {"r²SCAN": -1.43, "PBEsol": -1.66, "RPBE": -1.49}, "agreement": "The methods agree on the sign. In r²SCAN, PBEsol and RPBE that flux has a lower activation energy along the interface. They span 0.23 eV, or 14% of the largest."}, "log10_rates": {"about": "The common logarithm of (kT/h) exp(−E/kT), per second, with that migration barrier as E. The prefactor is assumed, and entropies and correlation are left out, so it may be off by a few powers of ten. It's for a defect that is already there.", "at_100_C": {"easiest direction": {"r²SCAN": -9.7, "PBEsol": -9.8, "RPBE": -8.9, "spread": 0.9}, "perfect crystal": {"r²SCAN": 3.4, "PBEsol": 2.4, "RPBE": 3.4, "spread": 1.0}}, "at_400_C": {"easiest direction": {"r²SCAN": 0.6, "PBEsol": 0.6, "RPBE": 1.1, "spread": 0.5}, "perfect crystal": {"r²SCAN": 7.9, "PBEsol": 7.3, "RPBE": 7.9, "spread": 0.6}}}}, "structures": {"of": "As in place of Si, with one Si vacancy, at the interface, relaxed in r²SCAN", "cell_A": [[7.1153, 4.1324, 0.0], [-7.1577, 4.1324, 0.0], [-1.769, 0.4366, 24.2586]], "interface_at_z_A": 12.13, "symbols": "Ti Ti Ti O O O O O O Si Si Si Si Si Si Si Si Si Ti Ti Ti Ti Ti Ti Ti Ti Ti Ti Ti Ti Ti Ti Ti Ti O O O O O O O O O O O O O O O O O O O O O O O O O O O O O O Si Si Si Si Si Si Si Si Si Si Si Si Si Si Si Si Si Si Si Si Si Si Si Si Si Si Si Si Si Si Si Si Si Si Si Si Si Si Si Si Si Si As", "lowest_form_A": [[-0.74, 3.1, 24.09], [-3.14, 7.23, 24.09], [-5.5, 3.09, 24.1], [-2.79, 7.75, 22.32], [-5.15, 3.6, 22.32], [-0.38, 3.61, 22.32], [-4.78, 6.1, 22.79], [-0.05, 6.12, 22.8], [-2.4, 2.0, 22.81], [-5.93, 4.08, 0.25], [-3.81, 5.6, 0.04], [-1.17, 4.09, 0.25], [0.94, 5.61, 0.06], [3.59, 4.08, 0.24], [-1.42, 1.47, 0.06], [-2.28, 0.86, 21.63], [-4.68, 4.95, 21.62], [0.07, 4.98, 21.63], [-0.18, 0.65, 2.2], [-2.58, 4.78, 2.2], [2.18, 4.78, 2.2], [-4.93, 4.77, 4.41], [-0.17, 4.76, 4.41], [4.59, 4.76, 4.41], [1.01, 6.82, 6.53], [-1.36, 2.66, 6.52], [3.41, 2.66, 6.54], [-3.68, 2.66, 8.65], [1.06, 2.69, 8.73], [-1.29, 6.76, 8.73], [2.33, 4.74, 10.76], [-0.07, 0.56, 10.94], [-2.7, 4.56, 10.98], [-4.97, 4.32, 12.82], [2.49, 4.55, 12.97], [-7.01, 4.52, 12.95], [-2.93, 4.56, 13.05], [-3.07, 6.92, 13.98], [-5.16, 2.82, 13.91], [-0.45, 2.81, 13.52], [3.87, 5.58, 14.98], [-5.61, 5.56, 14.79], [-0.96, 5.51, 14.81], [-3.29, 4.82, 15.63], [1.44, 4.79, 15.42], [-0.85, 0.82, 15.45], [4.33, 3.62, 16.76], [-5.37, 3.7, 16.75], [-0.53, 3.63, 16.68], [-4.82, 6.17, 17.32], [-0.02, 6.07, 17.28], [-2.3, 1.91, 17.41], [2.44, 4.27, 18.58], [-7.18, 4.2, 18.62], [-2.33, 4.22, 18.6], [-2.88, 6.66, 19.16], [-5.24, 2.56, 19.13], [-0.37, 2.58, 19.14], [-3.16, 1.38, 20.37], [-5.54, 5.44, 20.34], [-0.8, 5.49, 20.35], [-3.17, 4.82, 21.07], [1.57, 4.86, 21.05], [-7.94, 4.89, 21.08], [-4.96, 3.36, 2.28], [2.19, 2.04, 2.25], [-0.2, 3.36, 2.28], [-0.21, 6.17, 2.26], [4.56, 3.35, 2.28], [-2.56, 2.04, 2.26], [2.24, 6.15, 4.4], [-2.59, 3.37, 4.38], [-0.12, 2.02, 4.4], [2.19, 3.38, 4.38], [-2.51, 6.14, 4.4], [-0.22, 7.51, 4.38], [3.36, 5.4, 6.53], [-3.7, 4.11, 6.54], [1.0, 1.31, 6.55], [1.05, 4.03, 6.53], [-1.39, 5.41, 6.56], [5.83, 4.05, 6.54], [3.51, 4.02, 8.67], [-1.27, 1.27, 8.66], [-6.1, 4.1, 8.66], [-3.74, 5.44, 8.72], [-1.41, 4.0, 8.65], [1.15, 5.38, 8.55], [4.68, 3.42, 10.78], [-2.36, 1.87, 10.71], [2.1, 2.0, 10.93], [-0.57, 2.94, 11.82], [-0.18, 4.92, 10.48], [3.28, 3.11, 12.59], [-2.5, 5.43, 14.36], [2.41, 5.5, 14.34], [-0.01, 1.4, 14.21], [4.81, 5.03, 16.16], [-4.8, 5.07, 16.15], [-0.02, 5.02, 16.05], [3.36, 3.11, 17.97], [0.89, 7.22, 17.97], [-1.37, 3.1, 17.97], [-2.3, 5.3, 19.8], [2.46, 5.34, 19.8], [-7.06, 5.32, 19.8], [-5.0, 3.18, 10.73]], "top_of_the_easiest_route_A": [[-0.74, 3.1, 24.09], [-3.14, 7.23, 24.09], [-5.5, 3.09, 24.1], [-2.79, 7.75, 22.32], [-5.15, 3.6, 22.32], [-0.38, 3.61, 22.32], [-4.78, 6.1, 22.79], [-0.05, 6.12, 22.8], [-2.4, 2.0, 22.81], [-5.93, 4.08, 0.25], [-3.81, 5.6, 0.04], [-1.17, 4.09, 0.25], [0.94, 5.61, 0.06], [3.59, 4.08, 0.24], [-1.42, 1.47, 0.06], [-2.28, 0.86, 21.63], [-4.68, 4.95, 21.62], [0.07, 4.98, 21.63], [-0.18, 0.65, 2.19], [-2.58, 4.79, 2.2], [2.18, 4.78, 2.19], [-4.94, 4.78, 4.39], [-0.19, 4.78, 4.4], [4.58, 4.77, 4.4], [0.99, 6.83, 6.5], [-1.37, 2.68, 6.51], [3.39, 2.69, 6.52], [-3.72, 2.66, 8.63], [1.02, 2.69, 8.64], [-1.42, 6.79, 8.69], [2.1, 4.69, 10.83], [-0.02, 0.6, 10.93], [-2.6, 4.77, 10.81], [-4.98, 4.5, 12.75], [2.33, 4.48, 13.01], [-6.96, 4.72, 12.96], [-2.61, 4.49, 13.06], [-2.88, 6.98, 13.74], [-5.07, 2.89, 13.81], [-0.85, 2.74, 13.94], [3.84, 5.54, 14.98], [-5.81, 5.7, 15.06], [-0.96, 5.62, 14.93], [-3.4, 4.96, 15.51], [1.42, 4.89, 15.44], [-0.94, 0.53, 15.46], [4.19, 3.58, 16.77], [-5.31, 3.65, 16.75], [-0.53, 3.64, 16.72], [-4.81, 6.06, 17.48], [-0.0, 6.06, 17.38], [-2.28, 1.88, 17.38], [2.4, 4.25, 18.64], [-7.14, 4.23, 18.62], [-2.35, 4.21, 18.59], [-2.84, 6.68, 19.2], [-5.21, 2.58, 19.17], [-0.4, 2.58, 19.16], [-3.15, 1.38, 20.36], [-5.54, 5.46, 20.35], [-0.79, 5.46, 20.34], [-3.17, 4.81, 21.07], [1.58, 4.88, 21.1], [-7.94, 4.88, 21.08], [-4.95, 3.36, 2.27], [2.19, 2.04, 2.25], [-0.2, 3.36, 2.28], [-0.21, 6.18, 2.25], [4.56, 3.36, 2.28], [-2.57, 2.05, 2.25], [2.22, 6.16, 4.37], [-2.59, 3.38, 4.37], [-0.13, 2.02, 4.39], [2.17, 3.38, 4.36], [-2.53, 6.16, 4.4], [-0.25, 7.52, 4.37], [3.34, 5.45, 6.48], [-3.72, 4.09, 6.52], [0.98, 1.29, 6.52], [1.03, 4.08, 6.51], [-1.41, 5.43, 6.53], [5.79, 4.1, 6.56], [3.33, 4.12, 8.6], [-1.34, 1.32, 8.7], [-6.14, 4.06, 8.66], [-3.76, 5.41, 8.64], [-1.39, 4.02, 8.69], [0.98, 5.43, 8.6], [-5.01, 3.25, 10.67], [2.23, 1.94, 10.72], [-1.94, 2.84, 12.66], [-0.34, 3.32, 10.75], [-0.08, 5.94, 10.69], [2.92, 2.91, 12.77], [-2.43, 5.54, 14.35], [2.37, 5.56, 14.31], [-0.11, 1.36, 14.36], [4.75, 4.95, 16.17], [-4.84, 5.08, 16.22], [-0.02, 5.05, 16.12], [3.33, 3.08, 18.05], [0.93, 7.22, 18.0], [-1.38, 3.08, 17.98], [-2.3, 5.29, 19.8], [2.46, 5.35, 19.83], [-7.05, 5.33, 19.81], [-2.55, -0.18, 10.68]]}, "run_times": ["search for forms and paths on the learned potential PET-MAD (107 atoms): 1,949 s on 16 vCPUs (AMD EPYC).", "r²SCAN relaxations of forms, paths and saddles in the DFT code, 9 runs (107 atoms): 9 to 166 s each on one H100.", "force constants on the learned potential PET-MAD, from which DFT's optimiser starts, 7 runs (107 atoms): 40 to 213 s each on 8 vCPUs (AMD EPYC, Intel Xeon).", "search for forms and paths on the learned potential PET-MAD, 10 runs (95 to 107 atoms): 3 to 730 s each on 8 vCPUs (AMD EPYC, Intel Xeon).", "r²SCAN single point, with a search for lower electronic states, in the DFT code, 15 runs (95 to 108 atoms): 496 to 986 s each on 8 vCPUs (AMD EPYC, AMD EPYC 9755).", "PBEsol stresses of the perfect crystal, for its lattice, in the DFT code (6 atoms): 76 s on 16 vCPUs (AMD EPYC).", "PBEsol single point, with a search for lower electronic states, in the DFT code, 8 runs (95 to 108 atoms): 292 to 395 s each on 8 vCPUs (AMD EPYC, AMD EPYC 9755, Intel Xeon).", "RPBE stresses of the perfect crystal, for its lattice, in the DFT code (6 atoms): 59 s on 16 vCPUs (AMD EPYC).", "RPBE single point, with a search for lower electronic states, in the DFT code, 8 runs (95 to 108 atoms): 208 to 456 s each on 8 vCPUs (AMD EPYC, AMD EPYC 9755).", "r²SCAN relaxations of forms, paths and saddles in the DFT code, 10 runs (95 atoms): 149 to 641 s each on 8 vCPUs (AMD EPYC 9755)."]}